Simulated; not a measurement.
{"material": "F-43m InP(100) on Cmce BaB₂Se₆(001)", "family": "junctions of semiconductors and insulators", "design": {"substrate": "BaB2Se6", "film": "InP", "fit": 1}, "method": "One abrupt interface between two stoichiometric slabs in vacuum, at 0 K, with the film strained to the substrate. Indices are on the axes of each space group's standard setting. Each crystal was relaxed beforehand in r²SCAN+rVV10 in VASP. The learned potential PET-MAD ranked its faces and endings, and with D3 chose the arrangement, and but for magnetic metals and some other magnets set the film's thinning and inner displacements and each slab's far face, which DFT holds as they are. r²SCAN+rVV10 in our DFT code (PAW, 480 eV, dipole correction) relaxed up to 6 Å on each side of the interface, and the same atoms of each slab alone, for up to three pairs of endings. The values are those of the pair with the highest work of separation less the cost of its two cuts, which is the potential's less what the bare slabs gain in DFT. Band edges are those of the unstrained bulk crystals in HSE06, plus any spin–orbit shift from r²SCAN in VASP, lined up by the atoms' potentials in each slab's middle, and followed to the interface along any field there.", "check_against_measurements": {"summary": "The valence offsets were compared with published measurements on 103 pairs, whatever face was measured, and the conduction offsets on 40, many of them derived from measured gaps. They were 0.91 and 0.93 eV off (root mean square). Half of the valence offsets were within 0.38 eV, but 19 missed by over 1 eV, and the worst by 3.9 eV. Sorted afterwards, those with a face that is said to be made neutral by a partly filled plane, or with a warning of a field, did no better than predicting no change, and those with a gap of over 6 eV were about 1.2 eV off. The work and the dipole are unchecked. About a fifth of the library was added after this comparison: most of its magnets, ordered alloys and semimetals, every crystal of over 24 atoms, and those with Pr, Nd or a noble gas.", "properties": {"valence offset": {"bar": "missed, with a mean error in a change of 0.92 eV, against a bar of 0.35 and 1.76 for predicting no change", "least_change_taken_as_resolved": "0.95 eV"}, "conduction offset": {"bar": "missed, with a mean error in a change of 0.70 eV, against a bar of 0.35 and 1.42 for predicting no change", "least_change_taken_as_resolved": "0.95 eV"}}}, "known_limit": "Our DFT code often warns that a k-mesh, which is shifted off Γ, lacks the crystal's symmetry. For 107 bulk crystals with that warning, the HSE06 gaps were within 0.1 eV of VASP's. Its effect on the slabs is untested.", "warnings": ["Nothing tests how far the two crystals would react in time, or whether this interface could be grown. Other faces, endings or oxygen contents can give very different values."], "caution": "Some of these results are doubtful; see the notes after them.", "substrate": {"formula": "BaB2Se6", "space_group": "Cmce", "lattice_lengths_A": [11.283, 7.697, 10.299], "face": "(001)", "cells_in_the_ending": 1, "outer_planes_before_relaxing": "Se, Se₂ at 0.5 Å, BaB₂ at 1.4 Å, Se₂ at 2.4 Å", "on_the_relaxed_bare_face": "each element's outermost atom lies at a depth of 0.0 Å for Se, 1.4 Å for B and 1.7 Å for Ba", "hse06_gap_eV": 2.59, "r2scan_rvv10_gap_without_spin_orbit_coupling_eV": 1.95, "spin_orbit_coupling_included": true, "bare_ionisation_energy_eV": 6.03, "bare_electron_affinity_eV": 3.44}, "film": {"formula": "InP", "space_group": "F-43m", "lattice_lengths_A": [5.886, 5.886, 5.886], "face": "(100)", "cells_in_the_ending": 2, "outer_planes_before_relaxing": "In, P₂ at 1.5 Å, In₂ at 2.9 Å", "on_the_relaxed_bare_face": "each element's outermost atom lies at a depth of 0.0 Å for In and 0.3 Å for P", "note": "The lattice lengths are the unstrained crystal's, and the bare levels the strained film's.", "hse06_gap_eV": 1.38, "r2scan_rvv10_gap_without_spin_orbit_coupling_eV": 1.06, "spin_orbit_coupling_included": true, "bare_ionisation_energy_eV": 4.97, "bare_electron_affinity_eV": 3.59}, "fit": "8 cells of InP(100) on 3 of BaB₂Se₆(001), with [001] along [100], in 130.3 Å² and 236 atoms; the film is strained by −1.9% and −4.2% in the plane and +3.5% along its normal", "values": {"valence_offset_eV": 1.44, "conduction_offset_eV": 0.23, "work_of_separation_J_per_m2": 0.29, "shortest_distance_across_A": 2.85, "interface_dipole_eV": 0.38, "alignment": "staggered (type II), with the lower conduction edge in BaB₂Se₆ and the higher valence edge in InP"}, "standard_errors": {}, "definitions": {"valence_offset_eV": "The film's valence edge less the substrate's.", "conduction_offset_eV": "The film's conduction edge less the substrate's.", "work_of_separation_J_per_m2": "The energy to part the interface into two relaxed slabs, with the film still strained.", "shortest_distance_across_A": "The shortest distance between an atom of the substrate and one of the film.", "interface_dipole_eV": "How far joining raises the film's levels against the substrate's, from where a common vacuum level puts them."}, "search": ["the learned potential PET-MAD, with D3's dispersion, relaxed 32 placings of 2 pairs of endings, and has a work of separation of 0.31 J/m² for this one", "BaB₂Se₆ ends, before relaxing and in one cell of its face, in Se, Se₂ at 0.5 Å, BaB₂ at 1.4 Å, Se₂ at 2.4 Å", "InP(100) is made neutral by a partly filled outer plane, and ends, before relaxing and in 2 cells of its face, in In, P₂ at 1.5 Å, In₂ at 2.9 Å"], "other_endings": ["in the same DFT with InP ending in P, In₂ at 1.5 Å, P₂ at 2.9 Å, which ranks 0.34 J/m² behind: valence offset +0.69 eV, conduction offset −0.51 eV, dipole +0.51 eV and work of separation 0.30 J/m², with a bare ionisation energy of 5.85 eV for InP and P–Se nearest across (its joined cell's furthest atom, of In, moved 1.31 Å; less sure, for states deep in a bare slab's gap, a rearranged joined cell and a rearranged bare slab)"], "bonding": "shortest distance across 2.85 Å (In–Se, the film's atom first); contacts within 1.17 times their covalent radii and 0.7 Å of both atoms' shortest: In–Se 1.5 per nm² at 2.85–3.00 Å", "structure": {"cell_A": [[9.321, 6.359, 0.0], [-11.167, 6.359, 0.0], [0.0, 0.0, 57.6]], "symbols": "Se Se Se Ba B B Se Se Se Se Se Se Ba B B Se Se Se Se Se Se Ba B B Se Se Se Se Se Se Ba B B Se Se Se Se Se Se Ba B B Se Se Se Se Se Se Ba B B Se Se Se Se Se Se Ba B B Se Se Se Se Se Se Ba B B Se Se Se Se Se Se Ba B B Se Se Se Se Se Se Ba B B Se Se Se Se Se Se Ba B B Se Se Se Se Se Se Ba B B Se Se Se In P P In In P P In In P P In In P P In In P P In In P P In In P P In In P P In In P P In In P P In In P P In In P P In In P P In In P P In In P P In In P P In In P P In In P P In In P P In In P P In In P P In In P P In In P P In In P P In In P P In In P P In In P P In In P P In In P P In In P P In In P P In In P P In", "substrate_atoms": 108, "positions_from_the_learned_potential_A": [[-0.2, 10.3, 7.25], [-0.62, 7.12, 7.62], [2.92, 9.53, 7.61], [-4.36, 6.38, 8.98], [1.33, 10.31, 8.62], [-0.77, 8.87, 8.62], [-7.72, 5.74, 9.54], [-2.54, 9.27, 9.54], [0.64, 9.07, 10.15], [-1.41, 12.07, 12.38], [-3.19, 8.86, 12.84], [-7.09, 6.2, 12.84], [0.32, 9.54, 13.81], [-5.4, 5.64, 13.81], [-3.28, 7.08, 13.81], [-5.49, 3.85, 14.79], [-1.59, 6.51, 14.79], [2.05, 7.0, 15.25], [-0.12, 10.18, 17.53], [-0.83, 7.03, 17.99], [3.08, 9.69, 17.99], [-4.34, 6.36, 18.96], [1.38, 10.26, 18.96], [-0.74, 8.82, 18.96], [-7.85, 5.69, 19.94], [-2.43, 9.38, 19.94], [0.76, 8.89, 20.4], [-1.52, 12.24, 22.65], [-3.04, 8.91, 23.18], [-7.3, 6.02, 23.21], [0.24, 9.57, 23.75], [-5.5, 5.65, 24.09], [-3.3, 7.13, 24.14], [-5.34, 3.94, 25.18], [-1.75, 6.41, 25.27], [2.03, 7.15, 25.55], [4.14, 3.94, 7.25], [-7.45, 7.12, 7.62], [-3.91, 9.53, 7.61], [-0.02, 0.02, 8.98], [5.67, 3.95, 8.62], [3.57, 2.52, 8.62], [5.94, 5.74, 9.54], [1.8, 2.91, 9.54], [-6.19, 9.07, 10.15], [2.93, 5.71, 12.38], [1.15, 2.51, 12.84], [6.57, 6.2, 12.84], [-6.51, 9.54, 13.81], [-2.9, 11.99, 13.81], [-10.11, 7.08, 13.81], [-2.99, 10.21, 14.79], [-8.41, 6.51, 14.79], [-4.78, 7.0, 15.25], [4.22, 3.82, 17.53], [-7.65, 7.03, 17.99], [-3.75, 9.69, 17.99], [0.0, 0.0, 18.96], [-5.45, 10.26, 18.96], [3.6, 2.46, 18.96], [5.81, 5.69, 19.94], [1.91, 3.02, 19.94], [-6.07, 8.89, 20.4], [2.77, 5.9, 22.66], [1.27, 2.56, 23.29], [6.45, 6.12, 23.16], [4.6, 3.31, 23.68], [8.19, 5.67, 24.12], [1.0, 0.76, 24.2], [-2.89, 10.26, 25.14], [-8.58, 6.33, 25.21], [-5.0, 7.25, 25.31], [-2.69, 3.94, 7.25], [6.21, 7.12, 7.62], [0.42, 3.17, 7.61], [2.47, 6.38, 8.98], [-1.16, 3.95, 8.62], [-3.26, 2.52, 8.62], [-0.89, 5.74, 9.54], [-5.03, 2.91, 9.54], [-1.85, 2.71, 10.15], [-3.9, 5.71, 12.38], [3.64, 8.86, 12.84], [-0.26, 6.2, 12.84], [-2.17, 3.18, 13.81], [1.43, 5.64, 13.81], [3.55, 7.08, 13.81], [1.34, 3.85, 14.79], [5.24, 6.51, 14.79], [-0.44, 0.64, 15.25], [-2.61, 3.82, 17.53], [6.0, 7.03, 17.99], [0.58, 3.33, 17.99], [2.49, 6.36, 18.96], [-1.11, 3.9, 18.96], [-3.23, 2.46, 18.96], [-1.02, 5.69, 19.94], [-4.92, 3.02, 19.94], [-1.73, 2.54, 20.4], [-4.02, 5.85, 22.64], [3.73, 8.95, 23.22], [-0.38, 6.13, 23.32], [-2.23, 3.21, 23.76], [1.39, 5.68, 24.22], [3.54, 7.15, 24.14], [1.5, 3.92, 25.24], [5.14, 6.4, 25.12], [-0.6, 0.73, 25.5], [6.79, 4.8, 50.35], [-1.56, 4.05, 50.08], [7.22, 7.13, 50.08], [5.16, 7.17, 48.5], [9.12, 6.38, 48.47], [0.16, 2.01, 46.95], [-3.82, 2.8, 46.95], [6.79, 4.79, 45.43], [-1.83, 2.41, 45.43], [-1.48, 4.39, 43.91], [7.14, 6.78, 43.91], [5.16, 7.18, 42.38], [9.12, 6.38, 42.38], [0.15, 2.01, 40.86], [-3.81, 2.81, 40.86], [6.79, 4.79, 39.34], [-1.83, 2.41, 39.34], [-1.48, 4.39, 37.81], [7.14, 6.78, 37.81], [5.16, 7.18, 36.29], [9.12, 6.38, 36.29], [0.15, 2.01, 34.77], [-3.81, 2.81, 34.77], [6.79, 4.79, 33.25], [-1.83, 2.41, 33.25], [-1.48, 4.38, 31.75], [7.12, 6.79, 31.72], [5.13, 7.15, 30.17], [-3.44, 4.8, 30.18], [0.57, 1.99, 28.68], [-4.1, 2.86, 28.58], [-1.76, 2.38, 28.29], [2.13, 1.62, 50.35], [3.1, 7.23, 50.08], [2.56, 3.95, 50.08], [0.5, 4.0, 48.5], [4.45, 3.2, 48.47], [4.82, 5.19, 46.95], [0.84, 5.98, 46.95], [2.12, 1.61, 45.43], [2.83, 5.59, 45.43], [3.18, 7.57, 43.91], [2.48, 3.6, 43.91], [0.5, 4.0, 42.38], [4.46, 3.2, 42.38], [4.81, 5.19, 40.86], [0.85, 5.98, 40.86], [2.12, 1.61, 39.34], [2.83, 5.59, 39.34], [3.18, 7.57, 37.81], [2.48, 3.6, 37.81], [0.5, 4.0, 36.29], [4.46, 3.2, 36.29], [4.81, 5.19, 34.77], [0.85, 5.98, 34.77], [2.12, 1.61, 33.25], [2.83, 5.59, 33.25], [3.17, 7.57, 31.73], [2.52, 3.6, 31.76], [0.54, 4.02, 30.27], [1.19, 7.95, 30.18], [5.07, 5.15, 28.56], [0.46, 6.01, 28.68], [2.76, 5.67, 27.95], [3.53, 9.56, 50.35], [-4.81, 8.82, 50.08], [-5.36, 5.54, 50.08], [-7.42, 5.58, 48.5], [-3.46, 4.79, 48.47], [-3.1, 6.78, 46.95], [-7.07, 7.57, 46.95], [3.53, 9.56, 45.43], [-5.08, 7.18, 45.43], [-4.73, 9.16, 43.91], [-5.44, 5.19, 43.91], [-7.42, 5.59, 42.38], [-3.46, 4.79, 42.38], [-3.11, 6.78, 40.86], [-7.06, 7.57, 40.86], [3.53, 9.56, 39.34], [-5.08, 7.18, 39.34], [-4.73, 9.16, 37.81], [-5.44, 5.19, 37.81], [-7.42, 5.59, 36.29], [-3.46, 4.79, 36.29], [-3.11, 6.78, 34.77], [-7.06, 7.57, 34.77], [3.53, 9.56, 33.25], [-5.08, 7.18, 33.25], [-4.76, 9.16, 31.73], [-5.41, 5.19, 31.73], [-7.39, 5.6, 30.21], [4.45, 3.22, 30.14], [-2.74, 6.73, 28.64], [-7.37, 7.61, 28.62], [-5.06, 7.11, 28.08], [-1.13, 6.39, 50.35], [-9.47, 5.64, 50.08], [-0.7, 8.72, 50.08], [-2.76, 8.76, 48.5], [1.2, 7.97, 48.47], [1.56, 9.96, 46.95], [-2.41, 10.75, 46.95], [-1.13, 6.38, 45.43], [-0.42, 10.36, 45.43], [-9.39, 5.98, 43.91], [-0.78, 8.37, 43.91], [-2.75, 8.77, 42.38], [1.2, 7.97, 42.38], [1.55, 9.96, 40.86], [-2.4, 10.75, 40.86], [-1.13, 6.38, 39.34], [-0.42, 10.36, 39.34], [-9.39, 5.98, 37.81], [-0.78, 8.37, 37.81], [-2.75, 8.77, 36.29], [1.2, 7.97, 36.29], [1.55, 9.96, 34.77], [-2.4, 10.75, 34.77], [-1.13, 6.38, 33.25], [-0.42, 10.36, 33.25], [-9.38, 5.97, 31.74], [-0.77, 8.38, 31.74], [-2.77, 8.76, 30.21], [9.13, 6.4, 30.21], [1.9, 9.9, 28.6], [-2.75, 10.83, 28.62], [-0.42, 10.39, 28.27]], "relaxed_positions_A": [[-0.2, 10.3, 7.25], [-0.62, 7.12, 7.62], [2.92, 9.53, 7.61], [-4.36, 6.38, 8.98], [1.33, 10.31, 8.62], [-0.77, 8.87, 8.62], [-7.72, 5.74, 9.54], [-2.54, 9.27, 9.54], [0.64, 9.07, 10.15], [-1.41, 12.07, 12.38], [-3.19, 8.86, 12.84], [-7.09, 6.2, 12.84], [0.32, 9.54, 13.81], [-5.4, 5.64, 13.81], [-3.28, 7.08, 13.81], [-5.49, 3.85, 14.79], [-1.59, 6.51, 14.79], [2.05, 7.0, 15.25], [-0.12, 10.18, 17.53], [-0.83, 7.03, 17.99], [3.08, 9.69, 17.99], [-4.34, 6.36, 18.96], [1.38, 10.26, 18.96], [-0.74, 8.82, 18.96], [-7.85, 5.69, 19.94], [-2.43, 9.38, 19.94], [0.76, 8.89, 20.4], [-1.47, 12.2, 22.63], [-3.04, 8.91, 23.16], [-7.27, 6.08, 23.13], [0.3, 9.59, 23.86], [-5.49, 5.67, 24.02], [-3.28, 7.13, 24.11], [-5.39, 3.95, 25.11], [-1.72, 6.45, 25.25], [2.05, 7.16, 25.52], [4.14, 3.94, 7.25], [-7.45, 7.12, 7.62], [-3.91, 9.53, 7.61], [-0.02, 0.02, 8.98], [5.67, 3.95, 8.62], [3.57, 2.52, 8.62], [5.94, 5.74, 9.54], [1.8, 2.91, 9.54], [-6.19, 9.07, 10.15], [2.93, 5.71, 12.38], [1.15, 2.51, 12.84], [6.57, 6.2, 12.84], [-6.51, 9.54, 13.81], [-2.9, 11.99, 13.81], [-10.11, 7.08, 13.81], [-2.99, 10.21, 14.79], [-8.41, 6.51, 14.79], [-4.78, 7.0, 15.25], [4.22, 3.82, 17.53], [-7.65, 7.03, 17.99], [-3.75, 9.69, 17.99], [0.0, 0.0, 18.96], [-5.45, 10.26, 18.96], [3.6, 2.46, 18.96], [5.81, 5.69, 19.94], [1.91, 3.02, 19.94], [-6.07, 8.89, 20.4], [2.81, 5.84, 22.67], [1.26, 2.6, 23.24], [6.49, 6.13, 23.14], [4.6, 3.32, 23.85], [8.22, 5.67, 24.1], [1.02, 0.78, 24.14], [-2.89, 10.25, 25.13], [-8.51, 6.44, 25.14], [-4.97, 7.2, 25.29], [-2.69, 3.94, 7.25], [6.21, 7.12, 7.62], [0.42, 3.17, 7.61], [2.47, 6.38, 8.98], [-1.16, 3.95, 8.62], [-3.26, 2.52, 8.62], [-0.89, 5.74, 9.54], [-5.03, 2.91, 9.54], [-1.85, 2.71, 10.15], [-3.9, 5.71, 12.38], [3.64, 8.86, 12.84], [-0.26, 6.2, 12.84], [-2.17, 3.18, 13.81], [1.43, 5.64, 13.81], [3.55, 7.08, 13.81], [1.34, 3.85, 14.79], [5.24, 6.51, 14.79], [-0.44, 0.64, 15.25], [-2.61, 3.82, 17.53], [6.0, 7.03, 17.99], [0.58, 3.33, 17.99], [2.49, 6.36, 18.96], [-1.11, 3.9, 18.96], [-3.23, 2.46, 18.96], [-1.02, 5.69, 19.94], [-4.92, 3.02, 19.94], [-1.73, 2.54, 20.4], [-3.96, 5.82, 22.62], [3.74, 8.95, 23.16], [-0.36, 6.18, 23.29], [-2.21, 3.22, 23.85], [1.39, 5.7, 24.2], [3.55, 7.16, 24.1], [1.39, 3.93, 25.23], [5.18, 6.46, 25.1], [-0.54, 0.72, 25.48], [6.78, 4.78, 50.32], [-1.56, 4.03, 50.06], [7.21, 7.12, 50.06], [5.15, 7.16, 48.47], [9.11, 6.37, 48.44], [0.15, 2.0, 46.92], [-3.83, 2.78, 46.92], [6.78, 4.78, 45.4], [-1.84, 2.39, 45.4], [-1.48, 4.38, 43.88], [7.13, 6.76, 43.88], [5.15, 7.16, 42.36], [9.11, 6.37, 42.36], [0.14, 2.0, 40.83], [-3.81, 2.79, 40.83], [6.78, 4.78, 39.31], [-1.84, 2.39, 39.31], [-1.48, 4.38, 37.79], [7.13, 6.76, 37.79], [5.15, 7.16, 36.26], [9.11, 6.37, 36.26], [0.14, 2.0, 34.74], [-3.81, 2.79, 34.74], [6.78, 4.78, 33.22], [-1.84, 2.39, 33.22], [-1.5, 4.37, 31.72], [7.11, 6.77, 31.69], [5.13, 7.13, 30.12], [-3.45, 4.78, 30.16], [0.55, 1.98, 28.66], [-4.11, 2.85, 28.52], [-1.77, 2.42, 28.28], [2.12, 1.6, 50.32], [3.1, 7.21, 50.06], [2.55, 3.94, 50.06], [0.49, 3.98, 48.47], [4.45, 3.19, 48.44], [4.81, 5.18, 46.92], [0.83, 5.96, 46.92], [2.12, 1.6, 45.4], [2.82, 5.57, 45.4], [3.18, 7.56, 43.88], [2.47, 3.59, 43.88], [0.49, 3.98, 42.36], [4.45, 3.19, 42.36], [4.8, 5.18, 40.83], [0.85, 5.97, 40.83], [2.12, 1.6, 39.31], [2.82, 5.57, 39.31], [3.18, 7.56, 37.79], [2.47, 3.59, 37.79], [0.49, 3.98, 36.26], [4.45, 3.19, 36.26], [4.8, 5.18, 34.74], [0.85, 5.97, 34.74], [2.12, 1.6, 33.22], [2.82, 5.57, 33.22], [3.17, 7.56, 31.68], [2.52, 3.59, 31.72], [0.52, 4.01, 30.25], [1.19, 7.94, 30.13], [5.07, 5.11, 28.48], [0.43, 5.98, 28.62], [2.74, 5.62, 28.01], [3.53, 9.55, 50.32], [-4.82, 8.8, 50.06], [-5.36, 5.53, 50.06], [-7.42, 5.57, 48.47], [-3.46, 4.78, 48.44], [-3.1, 6.77, 46.92], [-7.08, 7.55, 46.92], [3.53, 9.55, 45.4], [-5.09, 7.16, 45.4], [-4.74, 9.15, 43.88], [-5.44, 5.18, 43.88], [-7.42, 5.57, 42.36], [-3.46, 4.78, 42.36], [-3.11, 6.76, 40.83], [-7.07, 7.56, 40.83], [3.53, 9.55, 39.31], [-5.09, 7.16, 39.31], [-4.74, 9.15, 37.79], [-5.44, 5.18, 37.79], [-7.42, 5.57, 36.26], [-3.46, 4.78, 36.26], [-3.11, 6.76, 34.74], [-7.07, 7.56, 34.74], [3.53, 9.55, 33.22], [-5.09, 7.16, 33.22], [-4.76, 9.15, 31.69], [-5.43, 5.18, 31.69], [-7.41, 5.58, 30.16], [4.44, 3.2, 30.12], [-2.74, 6.72, 28.59], [-7.4, 7.61, 28.55], [-5.07, 7.12, 28.14], [-1.13, 6.37, 50.32], [-9.48, 5.62, 50.06], [-0.7, 8.71, 50.06], [-2.76, 8.75, 48.47], [1.2, 7.96, 48.44], [1.56, 9.95, 46.92], [-2.42, 10.73, 46.92], [-1.13, 6.37, 45.4], [-0.43, 10.34, 45.4], [-9.4, 5.97, 43.88], [-0.78, 8.35, 43.88], [-2.76, 8.75, 42.36], [1.2, 7.96, 42.36], [1.55, 9.94, 40.83], [-2.41, 10.74, 40.83], [-1.13, 6.37, 39.31], [-0.43, 10.34, 39.31], [-9.4, 5.97, 37.79], [-0.78, 8.35, 37.79], [-2.76, 8.75, 36.26], [1.2, 7.96, 36.26], [1.55, 9.94, 34.74], [-2.41, 10.74, 34.74], [-1.13, 6.37, 33.22], [-0.43, 10.34, 33.22], [-9.39, 5.96, 31.71], [-0.76, 8.36, 31.7], [-2.77, 8.75, 30.2], [9.11, 6.39, 30.19], [1.87, 9.89, 28.52], [-2.78, 10.82, 28.6], [-0.46, 10.38, 28.25]], "largest_force_eV_per_A": 0.039}, "notes_on_the_results": {"warnings": ["InP's bare levels, and so the dipole, are those of its partly filled plane, and may be far from a real surface's. So may the line-up, where the crystals hardly bond."]}, "run_times": ["structure search with the learned potential PET-MAD and D3 (236 atoms): 478 s on 16 vCPUs (AMD EPYC).", "r²SCAN+rVV10 potentials and edges of a bulk crystal in our DFT code, 2 runs (2 to 18 atoms): 7 to 13 s each on 16 vCPUs (AMD EPYC, Intel Xeon).", "HSE06 band edges of a bulk crystal in our DFT code, 2 runs (2 to 18 atoms): 19 to 23 s each on 16 vCPUs (Intel Xeon).", "r²SCAN+rVV10 relaxation of a slab in our DFT code, 5 runs (108 to 236 atoms): 184 to 2,053 s each on 16 vCPUs (AMD EPYC).", "r²SCAN+rVV10 single point of a slab in our DFT code, 5 runs (108 to 236 atoms): 73 to 753 s each on 16 vCPUs (AMD EPYC, Intel Xeon)."]}